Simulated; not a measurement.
{"title": "S dissolved in TaSi₂, between its sites and at its vacancies", "series": ["Light impurities in TaSi₂, at Si vacancies", "Light impurities in TaSi₂, at Ta vacancies", "Light impurities in TaSi₂, between the sites", "S in silicides, at vacancies", "S in silicides, between the sites"], "method": "Plane-wave PAW DFT in VASP 6.6.1, in a neutral periodic cell of the ideal crystal, of fixed size, with no spin–orbit coupling. The supercells have no spin, though PBEsol tested the guest's main structures for a moment. The learned potentials PET-OMat-S 1.0 and PET-MAD-S 1.6 proposed structures and shaped the optimiser's steps, and give none of the values. r²SCAN relaxed them with quicker settings: a coarse 2×2×2 k-mesh, a smearing of 0.2 eV, a cutoff of 400 eV, and softer PAW datasets, some with fewer semicore shells. Those also gave the guest's force constants, by central differences with the host held still. Its final energies are single points at 500 eV, with the recommended or harder datasets, on a 5×4×4 mesh in the coarse mesh's density (Harris's energy), extrapolated from a smearing of 0.1 eV to none. For those each structure was given any symmetry that it had within 0.1 Å, and stretched to those datasets' lattice, which was relaxed at 800 eV. r²SCAN+rVV10, PBEsol and RPBE gave single points at those structures on the coarse mesh, stretched to each one's own lattice (for r²SCAN+rVV10 only to first order, by the pressure), and take r²SCAN's correction for the mesh and its force constants. Each relaxed its own gases and elements.", "search": "Each potential relaxed the guest from starts all over the crystal and within 2.8 Å of each vacancy, and shook the lowest forms. Forms with a neighbour of another element in the vacancy, and the guest at that neighbour's site, were also sought. r²SCAN screened the unlike low ones by single points, and relaxed the likeliest. A lower form can be missed, and the guest meets no other defect or guest. Twenty random cases were searched again, harder and from another seed but with the same potentials. They gave no lower interstitial, and one trap that was 0.04 eV lower. ", "definitions": "A solution energy is that of putting one guest atom in the crystal, in the lowest form found, and is positive where that costs energy. It's static unless it has the zero-point energies, of the guest and the gas alone. At a vacancy the guest may take the empty site or lie beside it, and the removed atom joins its own pure element (diamond-cubic Si; body-centred cubic Ta), so those energies are lower in a crystal that is poor in that element, and the sites are not for one equilibrium. A binding energy is that gained when an interstitial guest meets a vacancy that is already there. A solubility is the guests per host atom in equilibrium with 1 bar of each named gas, for an ideal gas and guests that don't meet. Above about −2 it only says how far the guest's activity must fall for the solution to be dilute, and any compound that the guest forms with the host would cap it. Values at a temperature count the guest's own harmonic vibrations and its equivalent places, but not the host's vibrations, expansion, melting or changes of phase, which can be worth a decade or two. A relaxation volume is the defect's swelling of the crystal at a fixed shape: the rise in the cell's pressure times its volume, over the bulk modulus for an even scaling of the perfect crystal. A free crystal's can differ much where the crystal is anisotropic or its atoms shift under pressure, and a small one even in sign. The strain energy is roughly what the even swelling would release, and hasn't been taken off.", "known_errors": "We found no sound measurement for this sort of guest and host, so these values are unchecked. In tests, a still finer mesh moved solution and binding energies by up to 0.07 eV (6%) in eight cases, harder datasets at 600 eV by up to 0.04 eV (1%) in six, and a self-consistent density moved five solution energies by up to 0.03 eV (1%). Seventeen metals' vacancies were within 3% of a second program's. The fine mesh's own correction can be 0.6 eV (20 to 60%), so the other methods, which borrow it, aren't wholly independent. The cell's size wasn't tested. Relaxation volumes come from the coarse mesh, and were up to 12% off for five interstitials, and probably about 20% for copper's vacancy, though one doubtful test gave 50%.", "doubts": ["Some of these results are doubtful; see the notes after them."], "host": {"name": "TaSi₂", "structure": "CrSi₂ type", "space_group": "P6_222 (180)", "r²SCAN lattice constants, Å": [4.782, 4.781, 6.559], "r²SCAN bulk modulus, under a uniform stretch with no relaxation, GPa": 198, "supercell": "162 sites, about 13 Å or more from their images", "formation energy, eV per atom": {"r²SCAN": -0.45, "r²SCAN+rVV10": -0.48, "PBEsol": -0.58, "RPBE": -0.45}, "r²SCAN mean Bader charges, e": {"Ta": 0.93, "Si": -0.47}}, "forms": {"as an interstitial": {"solution energy, eV": {"from S₂ gas": {"static": {"r²SCAN": 4.57, "r²SCAN+rVV10": 4.41, "PBEsol": 4.11, "RPBE": 4.68}, "with zero-point energies": {"r²SCAN": 4.59, "r²SCAN+rVV10": 4.44, "PBEsol": 4.14, "RPBE": 4.71}}, "from H₂S, leaving H₂": {"static": {"r²SCAN": 5.39, "r²SCAN+rVV10": 5.23, "PBEsol": 5.07, "RPBE": 5.45}, "with zero-point energies": {"r²SCAN": 5.3, "r²SCAN+rVV10": 5.14, "PBEsol": 5.0, "RPBE": 5.37}}}, "agreement": "r²SCAN, r²SCAN+rVV10, PBEsol and RPBE put the static solution energy from S₂ gas from 4.11 to 4.68 eV, a spread of 12% of r²SCAN's value.", "log₁₀ of the solubility in this form": {"under S₂": {"100 °C": {"r²SCAN": -66.6, "r²SCAN+rVV10": -64.5, "PBEsol": -60.6, "RPBE": -68.0}, "400 °C": {"r²SCAN": -38.9, "r²SCAN+rVV10": -37.7, "PBEsol": -35.5, "RPBE": -39.7}, "800 °C": {"r²SCAN": -26.0, "r²SCAN+rVV10": -25.2, "PBEsol": -23.9, "RPBE": -26.5}}, "under H₂S and H₂": {"100 °C": {"r²SCAN": -74.5, "r²SCAN+rVV10": -72.4, "PBEsol": -70.5, "RPBE": -75.4}, "400 °C": {"r²SCAN": -42.3, "r²SCAN+rVV10": -41.1, "PBEsol": -40.0, "RPBE": -42.7}, "800 °C": {"r²SCAN": -27.2, "r²SCAN+rVV10": -26.4, "PBEsol": -25.7, "RPBE": -27.4}}}, "r²SCAN's lowest form": {"form": "The guest is on a site of Si, 0.04 Å from its centre. An atom of Si (3.9 Å from the guest) lies off the sites, or shares one.", "guest's nearest atoms' distances, Å": {"Ta": [2.57, 2.58, 2.67, 2.71, 2.91], "Si": [2.67, 2.68, 2.7, 2.91, 3.03, 3.14, 3.15]}, "guest's Bader charge, e": -1.04, "guest's Bader volume, Å³": 16.7, "quanta of the guest's vibrations, meV": [29, 31, 38], "relaxation volume, Å³": 18.3, "strain energy of the fixed cell, eV": 0.09, "atoms around the guest (x y z from it, Å)": "Ta -1.14 -0.78 2.17; Ta 1.22 -0.76 -2.14; Ta 2.35 1.26 0.00; Si 1.20 0.67 2.29; Si -1.22 0.65 -2.30; Si 0.00 2.70 0.00; Ta -2.37 1.32 0.01; Ta 0.02 -2.91 0.02; Si 2.43 -1.61 0.01; Si -2.78 -1.15 0.31; Si -1.13 1.94 2.19; Si 1.14 1.95 -2.20; Si 1.28 -2.23 2.19; Si -0.74 -2.29 -2.50"}, "other low forms": [{"static energy over that form, eV": {"r²SCAN": 0.06, "r²SCAN+rVV10": 0.05, "PBEsol": -0.04, "RPBE": 0.0}, "in r²SCAN": {"form": "The guest is on a site of Si, 0.67 Å from its centre. An atom of Si (2.1 Å from the guest) lies off the sites, or shares one.", "guest's nearest atoms' distances, Å": {"Si": [2.14, 2.46, 2.47], "Ta": [2.44, 2.46, 2.6, 2.7]}, "guest's Bader charge, e": -1.46, "guest's Bader volume, Å³": 15.9, "quanta of the guest's vibrations, meV": [35, 37, 49], "relaxation volume, Å³": 18.1, "strain energy of the fixed cell, eV": 0.09, "atoms around the guest (x y z from it, Å)": "Si 1.63 0.39 1.33; Ta -1.89 -1.52 0.30; Ta 0.52 -1.55 -1.84; Si -2.09 1.25 0.34; Si 0.58 1.30 -2.02; Ta 0.43 2.55 0.28; Ta -0.71 0.54 2.55; Si -2.07 -0.11 -1.92; Si 0.49 -2.99 0.34; Ta 2.99 -1.57 0.33; Si 2.82 -0.20 -1.91; Si 3.30 1.11 0.06; Si -0.68 -2.31 2.53"}}]}, "at the Si vacancy": {"lone vacancy's formation energy, eV": {"r²SCAN": 1.94, "r²SCAN+rVV10": 2.07, "PBEsol": 2.31, "RPBE": 1.82}, "solution energy, with the making of the vacancy, eV": {"from S₂ gas": {"static": {"r²SCAN": 0.38, "r²SCAN+rVV10": 0.21, "PBEsol": 0.08, "RPBE": 0.69}, "with zero-point energies": {"r²SCAN": 0.41, "r²SCAN+rVV10": 0.24, "PBEsol": 0.11, "RPBE": 0.72}}, "from H₂S, leaving H₂": {"static": {"r²SCAN": 1.2, "r²SCAN+rVV10": 1.03, "PBEsol": 1.05, "RPBE": 1.46}, "with zero-point energies": {"r²SCAN": 1.12, "r²SCAN+rVV10": 0.94, "PBEsol": 0.96, "RPBE": 1.38}}}, "binding energy, eV": {"static": {"r²SCAN": 6.13, "r²SCAN+rVV10": 6.27, "PBEsol": 6.34, "RPBE": 5.8}, "with zero-point energies": {"r²SCAN": 6.12, "r²SCAN+rVV10": 6.27, "PBEsol": 6.35, "RPBE": 5.8}}, "agreement": "r²SCAN, r²SCAN+rVV10, PBEsol and RPBE put the static binding energy from 5.80 to 6.34 eV, a spread of 9% of r²SCAN's value.", "log₁₀ of the vacancies per host atom that would trap half of the guests": {"100 °C": {"r²SCAN": -82.5, "r²SCAN+rVV10": -84.5, "PBEsol": -85.5, "RPBE": -78.0}, "400 °C": {"r²SCAN": -45.6, "r²SCAN+rVV10": -46.7, "PBEsol": -47.3, "RPBE": -43.1}, "800 °C": {"r²SCAN": -28.5, "r²SCAN+rVV10": -29.1, "PBEsol": -29.5, "RPBE": -26.9}}, "in r²SCAN": {"form": "The guest is on a site of Si, 0.06 Å from its centre.", "guest's nearest atoms' distances, Å": {"Ta": [2.55, 2.55, 2.66, 2.66, 2.9], "Si": [2.66, 2.66, 2.66, 2.93, 2.93, 3.13, 3.13]}, "guest's Bader charge, e": -1.06, "guest's Bader volume, Å³": 16.2, "quanta of the guest's vibrations, meV": [31, 33, 40], "relaxation volume, Å³": 0.0, "strain energy of the fixed cell, eV": 0.0, "atoms around the guest (x y z from it, Å)": "Ta 1.28 -0.60 2.12; Ta 0.12 1.41 -2.12; Ta -2.24 1.43 0.00; Ta 0.11 -2.65 0.00; Si -2.31 -1.33 0.00; Si -1.15 0.72 2.29; Si 0.05 -1.36 -2.29; Ta 2.51 1.45 0.00; Si 0.20 2.92 0.01; Si 2.63 -1.29 -0.01; Si -2.23 0.03 -2.19; Si -1.09 -1.94 2.19; Si 2.58 0.03 -2.19; Si 1.32 2.22 2.19"}}, "at the Ta vacancy": {"lone vacancy's formation energy, eV": {"r²SCAN": 3.37, "r²SCAN+rVV10": 3.46, "PBEsol": 3.29, "RPBE": 3.0}, "solution energy, with the making of the vacancy, eV": {"from S₂ gas": {"static": {"r²SCAN": 4.17, "r²SCAN+rVV10": 4.02, "PBEsol": 3.44, "RPBE": 3.97}, "with zero-point energies": {"r²SCAN": 4.2, "r²SCAN+rVV10": 4.05, "PBEsol": 3.47, "RPBE": 4.0}}, "from H₂S, leaving H₂": {"static": {"r²SCAN": 4.99, "r²SCAN+rVV10": 4.83, "PBEsol": 4.41, "RPBE": 4.74}, "with zero-point energies": {"r²SCAN": 4.91, "r²SCAN+rVV10": 4.75, "PBEsol": 4.32, "RPBE": 4.66}}}, "binding energy, eV": {"static": {"r²SCAN": 3.77, "r²SCAN+rVV10": 3.85, "PBEsol": 3.95, "RPBE": 3.71}, "with zero-point energies": {"r²SCAN": 3.76, "r²SCAN+rVV10": 3.85, "PBEsol": 3.96, "RPBE": 3.71}}, "agreement": "r²SCAN, r²SCAN+rVV10, PBEsol and RPBE put the static binding energy from 3.71 to 3.95 eV, a spread of 6% of r²SCAN's value.", "log₁₀ of the vacancies per host atom that would trap half of the guests": {"100 °C": {"r²SCAN": -51.2, "r²SCAN+rVV10": -52.4, "PBEsol": -53.9, "RPBE": -50.4}, "400 °C": {"r²SCAN": -28.5, "r²SCAN+rVV10": -29.2, "PBEsol": -30.0, "RPBE": -28.0}, "800 °C": {"r²SCAN": -18.0, "r²SCAN+rVV10": -18.4, "PBEsol": -18.9, "RPBE": -17.7}}, "in r²SCAN": {"form": "The guest lies 0.93 Å from the nearest site, which is one of Ta. Site with no atom of its own within 0.7 Å: Ta (0.9 Å from the guest).", "guest's nearest atoms' distances, Å": {"Si": [2.18, 2.34, 2.35, 2.42, 2.8], "Ta": [2.61]}, "guest's Bader charge, e": -1.4, "guest's Bader volume, Å³": 17.4, "quanta of the guest's vibrations, meV": [28, 33, 44], "relaxation volume, Å³": 5.1, "strain energy of the fixed cell, eV": 0.01, "atoms around the guest (x y z from it, Å)": "Si -1.82 -1.20 0.10; Si -0.25 1.04 -2.08; Si -1.60 1.70 0.22; Si -0.24 -0.33 2.39; Ta -0.29 -1.70 -1.96; Si 0.91 -2.64 0.21; Si 2.08 -0.31 -2.02; Si 1.99 0.94 2.29; Si 0.88 3.14 0.17; Si 3.19 -0.96 0.19; Si -2.67 -0.31 -2.05; Ta -0.33 2.40 2.40"}}}, "notes_on_the_results": {"doubts": ["In the lowest interstitial at least one of the host's atoms has left its own site, which may take a high barrier. The values assume that such an atom stays near, though it may go off altogether and leave the guest with a vacancy. By the quicker settings, the guest in the undisturbed crystal lies about 0.5 eV higher, and would have a higher solution energy, a stronger binding to vacancies and perhaps a lower barrier, by up to that much."]}, "run_times": ["a perfect crystal, relaxed in r²SCAN in VASP, 4 runs (1 to 9 atoms): 60 to 698 s each on 32 vCPUs (AMD EPYC, Intel Xeon).", "a perfect crystal, relaxed in PBEsol in VASP, 3 runs (1 to 9 atoms): 35 to 310 s each on 32 vCPUs (AMD EPYC, Intel Xeon).", "a perfect crystal, relaxed in RPBE in VASP, 3 runs (1 to 9 atoms): 33 to 345 s each on 32 vCPUs (AMD EPYC, Intel Xeon).", "a perfect crystal, relaxed in r²SCAN+rVV10 in VASP, 3 runs (1 to 9 atoms): 73 to 308 s each on 32 vCPUs (AMD EPYC, Intel Xeon).", "a reference gas, relaxed in r²SCAN in VASP, with its vibrations, 3 runs (2 to 3 atoms): 197 to 384 s each on 16 vCPUs (AMD EPYC).", "a reference gas, relaxed in PBEsol in VASP, with its vibrations, 3 runs (2 to 3 atoms): 159 to 232 s each on 16 vCPUs (AMD EPYC).", "a reference gas, relaxed in RPBE in VASP, with its vibrations, 3 runs (2 to 3 atoms): 90 to 222 s each on 16 vCPUs (AMD EPYC, Intel Xeon).", "a reference gas, relaxed in r²SCAN+rVV10 in VASP, with its vibrations, 3 runs (2 to 3 atoms): 550 to 1,131 s each on 16 vCPUs (AMD EPYC, Intel Xeon).", "single points in r²SCAN and r²SCAN+rVV10 in VASP, with Bader charges by critic2, and r²SCAN's levels on the fine mesh, 13 runs (161 to 163 atoms): 3,279 to 9,688 s each on 32 vCPUs (AMD EPYC, Intel Xeon).", "a PBEsol single point in VASP, on the coarse mesh, 13 runs (161 to 163 atoms): 715 to 2,022 s each on 16 vCPUs (AMD EPYC, Intel Xeon).", "a RPBE single point in VASP, on the coarse mesh, 13 runs (161 to 163 atoms): 942 to 1,757 s each on 16 vCPUs (AMD EPYC, Intel Xeon).", "a search for forms and paths with the learned potential PET-OMat-S 1.0, which only proposes structures (163 atoms): 1,239 s on 8 vCPUs (AMD EPYC).", "a search for forms and paths with the learned potential PET-MAD-S 1.6, which only proposes structures (163 atoms): 2,553 s on 8 vCPUs (AMD EPYC).", "the choice of the next runs, with any further paths from the learned potential PET-OMat-S 1.0, 12 runs: 2 to 197 s each on 4 vCPUs (AMD EPYC, Intel Xeon).", "a r²SCAN single point in VASP, to screen a proposed structure, 88 runs (161 to 163 atoms): 647 to 1,961 s each on 16 vCPUs (AMD EPYC, Intel Xeon).", "a r²SCAN relaxation in VASP, with the guest's force constants, 8 runs (162 to 163 atoms): 3,164 to 6,184 s each on 32 vCPUs (AMD EPYC, Intel Xeon).", "a r²SCAN search for a saddle in VASP, with the guest's force constants and a descent to its ends, 15 runs (163 atoms): 3,337 to 14,379 s each on 32 vCPUs (AMD EPYC, Intel Xeon).", "a r²SCAN search for a saddle in VASP, from an elastic band, with the guest's force constants and a descent to its ends, 2 runs (163 atoms): 14,666 to 25,183 s each on 32 vCPUs (AMD EPYC).", "PBEsol single points in VASP, with and without spin, 4 runs (162 to 163 atoms): 2,265 to 3,792 s each on 16 vCPUs (AMD EPYC, Intel Xeon).", "a search for single sites' forms with the learned potential PET-MAD-S 1.6, which only proposes structures, 2 runs (161 atoms): 593 to 690 s each on 4 vCPUs (AMD EPYC).", "a search for single sites' forms with the learned potential PET-OMat-S 1.0, which only proposes structures, 2 runs (161 atoms): 375 to 450 s each on 4 vCPUs (AMD EPYC).", "a r²SCAN relaxation in VASP, 2 runs (161 atoms): 1,169 to 3,046 s each on 32 vCPUs (AMD EPYC).", "a search for the guest's forms at a vacancy with the learned potential PET-OMat-S 1.0, which only proposes structures, 4 runs (162 atoms): 155 to 357 s each on 8 vCPUs (AMD EPYC).", "a search for the guest's forms at a vacancy with the learned potential PET-MAD-S 1.6, which only proposes structures, 2 runs (162 atoms): 307 to 352 s each on 8 vCPUs (AMD EPYC)."]}